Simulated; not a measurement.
{"formula": "Ta3S8Br6", "space_group": "P-1", "property": "Bader charges", "method": {"name": "r²SCAN+rVV10, with Bader's analysis of the density", "program": "our DFT code", "known_error": "In our tests on over 100 crystals, our DFT code's and VASP's mean charges of an element differed by 0.01 e in the median, and by about 0.3 e at most, in perchlorates, where our DFT code's match a calculation with all the electrons."}, "notes": ["Sites are numbered by element in the order of the structure's list, and are given only where an element's atoms differ by 0.05 e or more.", "A Bader charge is not an oxidation state: in a salt it's usually smaller, and in an alloy it also counts how the atoms share the space.", "Our own script averages the atoms' charges, and gives any maximum of the density on a bond between two like atoms of a non-metal or metalloid to those atoms.", "The values leave out spin–orbit coupling."], "caution": "The crystal's structure or ground state is in some doubt; see the notes after the results.", "values": {"mean_charges_e": {"Ta": 2.08, "S": -0.41, "Br": -0.49}, "charges_of_unlike_sites_e": {"Ta1": 1.92, "Ta2": 2.01, "Ta3": 2.31, "S1": -0.37, "S2": -0.37, "S3": -0.43, "S4": -0.41, "S5": -0.43, "S6": -0.4, "S7": -0.44, "S8": -0.45}, "mean_basin_volumes_Å3": {"Ta": 12.0, "S": 24.3, "Br": 34.8}}, "structure": {"cell": {"a": 7.071, "b": 10.737, "c": 12.403, "alpha": 72.48, "beta": 79.2, "gamma": 84.37}, "sites": [["Ta", "2i", 0.0004, -0.0023, 0.1213], ["Ta", "2i", 0.001, -0.0022, 0.3723], ["Ta", "2i", 0.3764, 0.506, 0.7424], ["S", "2i", 0.0443, 0.1896, 0.444], ["S", "2i", 0.0583, 0.8057, 0.042], ["S", "2i", 0.2396, 0.0959, 0.1913], ["S", "2i", 0.2409, 0.0999, 0.7069], ["S", "2i", 0.2372, 0.8943, 0.747], ["S", "2i", 0.2457, 0.8915, 0.2575], ["S", "2i", 0.267, 0.0467, 0.4595], ["S", "2i", 0.2758, 0.9409, 0.9849], ["Br", "2i", 0.0541, 0.5888, 0.8278], ["Br", "2i", 0.2037, 0.3983, 0.6361], ["Br", "2i", 0.2993, 0.5748, 0.335], ["Br", "2i", 0.3551, 0.2954, 0.9059], ["Br", "2i", 0.4028, 0.7029, 0.5665], ["Br", "2i", 0.4712, 0.3856, 0.1471]], "relaxed_in": "r²SCAN+rVV10", "starting_structure": "a guess, made by putting other elements into another crystal's structure, and relaxing or resizing it with learned potentials"}, "ground_state": {"method": "r²SCAN+rVV10", "program": "our DFT code", "energy_above_hull_meV_per_atom": 8, "magnetic_order": "none"}, "notes_on_the_results": {"notes": ["The remaining notes are on the crystal's structure and ground state.", "In r²SCAN+rVV10, a gap as narrow as this crystal's is often half the real one, or less."]}, "run_times": {"this_property": ["Our DFT code, r²SCAN+rVV10 single point with Bader charges (34 atoms, 112 k-points): 75 s on 16 vCPUs (AMD EPYC)."]}}